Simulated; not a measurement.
{"material": "Pm-3m HfIr₃(110) on I-42d ZnGeAs₂(110)", "family": "metals on semiconductors and insulators", "design": {"substrate": "ZnGeAs2", "film": "HfIr3", "fit": 1}, "method": "One abrupt interface between two stoichiometric slabs in vacuum, at 0 K, with the film strained to the substrate. Indices are on the axes of each space group's standard setting. Each crystal was relaxed beforehand in r²SCAN+rVV10 in VASP. The learned potential PET-MAD ranked its faces and endings, and with D3 chose the arrangement, and but for magnetic metals and some other magnets set the film's thinning and inner displacements and each slab's far face, which DFT holds as they are. r²SCAN+rVV10 in our DFT code (PAW, 480 eV, dipole correction) relaxed up to 6 Å on each side of the interface, and the same atoms of each slab alone, for up to three pairs of endings. The values are those of the pair with the highest work of separation less the cost of its two cuts, which is the potential's less what the bare slabs gain in DFT. Band edges are those of the unstrained bulk crystals in HSE06, plus any spin–orbit shift from r²SCAN in VASP, lined up by the atoms' potentials in each slab's middle, and followed to the interface along any field there.", "check_against_measurements": {"summary": "The barriers were compared with published measurements on 249 pairs, whatever face was measured and with a pair's two barriers related by its measured gap, and were 0.45 eV off for electrons and 0.53 for holes (root mean square), with the largest misses on wide gaps. Their differences between two substrates under one metal beat predicting none, though for electrons only narrowly without the gaps of over 5 eV, but those between two metals on one substrate didn't: they were 0.44 eV off against 0.38, though 70% of those measured at 0.2 eV or more had the right sign. The works were compared with those of 62 pairs, mostly from liquid drops on ceramics or glass and then raised by 28% (the median by which the solid metals' calculated surface energies exceed their liquids' measured surface tensions), and were 0.76 J/m² too high on average, most of all on nitrides, SiC and diamond, and their differences were worse than predicting none (1.04 against 0.54 J/m²). The dipole is unchecked. Where two metals' barriers were calculated to differ by 0.65 eV or more, the measured difference was typically a third of that, so a ranking of metals is the calculation's, and may not hold in real contacts. The 25 electron barriers that were calculated at 0.6 eV or less, with 1.5 eV or more for holes, were 0.5 eV too low on average. About a fifth of the library was added after this comparison: most of its magnets, ordered alloys and semimetals, every crystal of over 24 atoms, and those with Pr, Nd or a noble gas. Eleven electron barriers with those metals, seven of them Cr's, were then 0.77 eV off, or 0.43 without Cr on BN, which was 2.2 eV too low. Three more were stopped unfinished.", "properties": {"electron barrier": {"bar": "missed, with an error in a change of substrate of 0.63 eV, against a bar of 0.40 and 1.31 for predicting no change", "least_change_taken_as_resolved": "0.65 eV"}, "hole barrier": {"bar": "missed, with an error in a change of substrate of 0.80 eV, against a bar of 0.40 and 1.71 for predicting no change", "least_change_taken_as_resolved": "0.8 eV"}}, "failed": {"a barrier's change between two metals on one substrate": "an error of 0.44 eV, against a bar of 0.40 and 0.38 for predicting no change", "work of separation": "an error in a change of 1.04 J/m², against a bar of 0.45 and 0.54 for predicting no change"}}, "known_limit": "Against measurements of liquid metals on crystals with a gap, this method's works of separation did worse than predicting no change. They are those of ideal, clean faces, and can be many times the measured ones, above all on diamond, SiC and nitrides. Our DFT code often warns that a k-mesh, which is shifted off Γ, lacks the crystal's symmetry. For 107 bulk crystals with that warning, the HSE06 gaps were within 0.1 eV of VASP's. Its effect on the slabs is untested.", "warnings": ["Nothing tests how far the two crystals would react in time, or whether this interface could be grown. Other faces, endings or oxygen contents can give very different values."], "caution": "Some of these results are doubtful; see the notes after them.", "substrate": {"formula": "ZnGeAs2", "space_group": "I-42d", "lattice_lengths_A": [5.655, 5.655, 11.166], "face": "(110)", "cells_in_the_ending": 1, "outer_planes_before_relaxing": "ZnGeAs₂, ZnGeAs₂ at 2.0 Å", "on_the_relaxed_bare_face": "each element's outermost atom lies at a depth of 0.0 Å for As, 0.8 Å for Zn and 0.8 Å for Ge", "hse06_gap_eV": 1.02, "r2scan_rvv10_gap_without_spin_orbit_coupling_eV": 0.65, "spin_orbit_coupling_included": true, "bare_ionisation_energy_eV": 5.14, "bare_electron_affinity_eV": 4.12}, "film": {"formula": "HfIr3", "space_group": "Pm-3m", "lattice_lengths_A": [3.926, 3.926, 3.926], "face": "(110)", "cells_in_the_ending": 1, "outer_planes_before_relaxing": "Ir₂, HfIr at 1.4 Å, Ir₂ at 2.8 Å", "on_the_relaxed_bare_face": "each element's outermost atom lies at a depth of 0.0 Å for Ir and 1.2 Å for Hf", "note": "The lattice lengths are the unstrained crystal's, and the bare levels the strained film's.", "bare_work_function_eV": 4.76}, "fit": "2 cells of HfIr₃(110) on 1 of ZnGeAs₂(110), with [1-1-1] along [1-11], in 44.6 Å² and 88 atoms; the film is strained by +1.8% and +0.5% in the plane and −0.5% along its normal", "values": {"electron_barrier_eV": 0.75, "hole_barrier_eV": 0.27, "work_of_separation_J_per_m2": 3.56, "shortest_distance_across_A": 2.36, "interface_dipole_eV": -0.12}, "standard_errors": {}, "definitions": {"electron_barrier_eV": "The substrate's conduction edge less the Fermi level.", "hole_barrier_eV": "The Fermi level less the substrate's valence edge.", "work_of_separation_J_per_m2": "The energy to part the interface into two relaxed slabs, with the film still strained.", "shortest_distance_across_A": "The shortest distance between an atom of the substrate and one of the film.", "interface_dipole_eV": "How far joining raises the film's levels against the substrate's, from where a common vacuum level puts them."}, "search": ["the learned potential PET-MAD, with D3's dispersion, relaxed 32 placings of 2 pairs of endings, and has a work of separation of 3.66 J/m² for this one", "ZnGeAs₂ ends, before relaxing and in one cell of its face, in ZnGeAs₂, ZnGeAs₂ at 2.0 Å", "HfIr₃ ends, before relaxing and in one cell of its face, in Ir₂, HfIr at 1.4 Å, Ir₂ at 2.8 Å"], "other_endings": ["in the same DFT with HfIr₃ ending in HfIr, Ir₂ at 1.4 Å, HfIr at 2.8 Å, which ranks 0.92 J/m² behind: electron barrier 0.69 eV, hole barrier 0.34 eV, dipole −0.68 eV and work of separation 2.65 J/m², with a bare work function of 4.13 eV for HfIr₃ and Ir–Ge nearest across (its joined cell's furthest atom, of As, moved 0.89 Å; less sure, for the start of a reaction or of mixing)"], "bonding": "shortest distance across 2.36 Å (Ir–As, the film's atom first); contacts within 1.17 times their covalent radii and 0.7 Å of both atoms' shortest: Ir–As 9.0 per nm² at 2.36–2.39 Å, Ir–Ge 11.2 per nm² at 2.52–2.74 Å, Ir–Zn 11.2 per nm² at 2.56–2.76 Å", "structure": {"cell_A": [[6.867, 0.0, 0.0], [-2.21, 6.502, 0.0], [0.0, 0.0, 50.4]], "symbols": "As Zn Ge As As Zn Ge As As Zn Ge As As Zn Ge As As Zn Ge As As Zn Ge As As Zn Ge As As Zn Ge As As Zn Ge As As Zn Ge As As Zn Ge As As Zn Ge As Hf Ir Ir Ir Hf Ir Ir Ir Hf Ir Ir Ir Hf Ir Ir Ir Hf Ir Ir Ir Hf Ir Ir Ir Hf Ir Ir Ir Hf Ir Ir Ir Hf Ir Ir Ir Hf Ir Ir Ir", "substrate_atoms": 48, "positions_from_the_learned_potential_A": [[1.35, 3.98, 7.03], [-0.75, 3.07, 7.8], [1.51, 6.15, 7.82], [5.85, 0.65, 7.26], [2.32, 0.85, 9.38], [2.26, 3.31, 9.25], [-2.17, 6.49, 9.36], [4.6, 4.05, 9.4], [5.75, 0.8, 11.38], [1.24, 6.5, 11.4], [5.75, 3.24, 11.39], [1.19, 4.05, 11.36], [4.63, 4.06, 13.38], [0.0, -0.0, 13.38], [2.33, 3.25, 13.38], [2.3, 0.81, 13.38], [1.2, 4.07, 15.38], [-1.11, 3.25, 15.38], [3.43, -0.0, 15.38], [5.73, 0.81, 15.38], [2.3, 0.81, 17.38], [2.33, 3.25, 17.38], [0.0, -0.0, 17.38], [4.63, 4.07, 17.38], [5.73, 0.81, 19.38], [1.22, 6.5, 19.38], [-1.11, 3.25, 19.38], [1.19, 4.06, 19.38], [4.63, 4.06, 21.38], [0.0, -0.0, 21.38], [2.33, 3.25, 21.38], [2.3, 0.81, 21.38], [1.2, 4.07, 23.38], [-1.11, 3.25, 23.38], [3.43, 0.0, 23.38], [5.73, 0.81, 23.38], [2.28, 0.82, 25.35], [2.39, 3.24, 25.35], [6.84, 0.03, 25.42], [4.65, 4.1, 25.35], [5.67, 0.86, 27.45], [1.24, 6.35, 27.21], [-0.99, 3.29, 27.28], [1.34, 3.94, 27.41], [5.33, 4.49, 29.36], [6.05, 0.59, 29.88], [1.66, 3.67, 29.94], [2.2, 0.12, 29.31], [-0.79, 5.45, 43.37], [6.02, 0.57, 43.34], [-0.81, 3.01, 42.16], [3.78, 4.64, 42.16], [6.02, 0.58, 40.69], [-0.78, 5.45, 40.75], [3.79, 4.63, 39.35], [-0.82, 3.02, 39.35], [-0.78, 5.45, 37.96], [6.03, 0.57, 37.96], [-0.81, 3.01, 36.58], [3.79, 4.64, 36.58], [6.02, 0.57, 35.2], [-0.78, 5.45, 35.18], [3.79, 4.63, 33.82], [-0.82, 3.01, 33.82], [-0.79, 5.45, 32.46], [6.03, 0.57, 32.43], [-0.71, 3.04, 31.06], [3.69, 4.65, 31.05], [3.75, 2.2, 43.37], [1.49, 3.82, 43.34], [1.52, 6.26, 42.16], [1.45, 1.39, 42.16], [1.48, 3.83, 40.69], [3.76, 2.2, 40.75], [1.46, 1.38, 39.35], [1.51, 6.27, 39.35], [3.76, 2.2, 37.96], [1.49, 3.83, 37.96], [1.52, 6.26, 36.58], [1.46, 1.39, 36.58], [1.48, 3.83, 35.22], [3.75, 2.2, 35.17], [1.47, 1.39, 33.83], [1.51, 6.28, 33.83], [3.77, 2.19, 32.41], [1.48, 3.83, 32.5], [1.54, 6.17, 31.07], [1.4, 1.46, 31.07]], "relaxed_positions_A": [[1.35, 3.98, 7.03], [-0.75, 3.07, 7.8], [1.51, 6.15, 7.82], [5.85, 0.65, 7.26], [2.32, 0.85, 9.38], [2.26, 3.31, 9.25], [-2.17, 6.49, 9.36], [4.6, 4.05, 9.4], [5.75, 0.8, 11.38], [1.24, 6.5, 11.4], [5.75, 3.24, 11.39], [1.19, 4.05, 11.36], [4.63, 4.06, 13.38], [0.0, 0.0, 13.38], [2.33, 3.25, 13.38], [2.3, 0.81, 13.38], [1.2, 4.07, 15.38], [-1.11, 3.25, 15.38], [3.43, 0.0, 15.38], [5.73, 0.81, 15.38], [2.3, 0.81, 17.38], [2.33, 3.25, 17.38], [0.0, 0.0, 17.38], [4.63, 4.07, 17.38], [5.73, 0.81, 19.38], [1.22, 6.5, 19.38], [-1.11, 3.25, 19.38], [1.19, 4.06, 19.38], [4.63, 4.06, 21.38], [0.0, 0.0, 21.38], [2.33, 3.25, 21.38], [2.3, 0.81, 21.38], [1.2, 4.07, 23.38], [-1.11, 3.25, 23.38], [3.43, 0.0, 23.38], [5.73, 0.81, 23.38], [2.28, 0.83, 25.35], [2.39, 3.25, 25.35], [6.84, 0.04, 25.42], [4.64, 4.11, 25.35], [5.66, 0.88, 27.45], [1.24, 6.36, 27.2], [-0.99, 3.32, 27.27], [1.34, 3.94, 27.42], [5.34, 4.49, 29.38], [6.05, 0.57, 29.88], [1.67, 3.66, 29.94], [2.2, 0.09, 29.34], [-0.79, 5.44, 43.38], [6.03, 0.57, 43.36], [-0.81, 3.0, 42.17], [3.78, 4.63, 42.17], [6.02, 0.57, 40.71], [-0.78, 5.44, 40.76], [3.79, 4.63, 39.36], [-0.82, 3.01, 39.36], [-0.78, 5.44, 37.97], [6.03, 0.57, 37.97], [-0.81, 3.01, 36.59], [3.79, 4.63, 36.59], [6.03, 0.56, 35.22], [-0.78, 5.44, 35.22], [3.8, 4.62, 33.83], [-0.82, 3.01, 33.84], [-0.79, 5.44, 32.49], [6.02, 0.58, 32.44], [-0.68, 3.03, 31.08], [3.7, 4.63, 31.08], [3.75, 2.19, 43.38], [1.49, 3.82, 43.36], [1.52, 6.25, 42.17], [1.45, 1.38, 42.17], [1.48, 3.82, 40.71], [3.76, 2.19, 40.76], [1.46, 1.37, 39.36], [1.51, 6.26, 39.36], [3.76, 2.19, 37.97], [1.49, 3.82, 37.97], [1.52, 6.26, 36.59], [1.46, 1.38, 36.59], [1.49, 3.82, 35.24], [3.75, 2.19, 35.2], [1.48, 1.36, 33.84], [1.51, 6.26, 33.83], [3.79, 2.18, 32.43], [1.5, 3.81, 32.53], [1.54, 6.14, 31.1], [1.42, 1.44, 31.12]], "largest_force_eV_per_A": 0.009}, "notes_on_the_results": {"warnings": ["The crystals have begun to react or mix, and the values include that. These atoms have lost at least half of their shortest bonds to their own crystal, and are bonded to the other: 1 Ge of ZnGeAs₂ (from As to Ir)."]}, "run_times": ["structure search with the learned potential PET-MAD and D3 (88 atoms): 261 s on 16 vCPUs (AMD EPYC).", "r²SCAN+rVV10 potentials and edges of a bulk crystal in our DFT code (8 atoms): 7 s on 16 vCPUs (Intel Xeon).", "HSE06 band edges of a bulk crystal in our DFT code (8 atoms): 28 s on 16 vCPUs (Intel Xeon).", "r²SCAN+rVV10 relaxation of a slab in our DFT code, 5 runs (40 to 88 atoms): 95 to 1,267 s each on 16 vCPUs (Intel Xeon).", "r²SCAN+rVV10 single point of a slab in our DFT code, 5 runs (40 to 88 atoms): 76 to 564 s each on 16 vCPUs (Intel Xeon)."]}